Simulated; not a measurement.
{"reaction": "Ru(MeCp)2 + HI → Ru(MeCp)I + MeCpH", "what": "Protolysis in the gas: the I of HI takes the place of MeCp on Ru, and that leaves with its H.", "abbreviations": {"MeCpH": "1-methylcyclopentadiene, C6H8", "MeCp": "methylcyclopentadienyl, C6H7"}, "about": "One reaction of two uncharged molecules in the gas. The first is a precursor for atomic layer or chemical vapour deposition, a fragment of one or the product of its earlier exchanges, and the other a co-reactant, etchant, by-product or radical that it may meet. Such reactions run where doses overlap, and are only analogues of those on a surface. The reaction was listed by rule, so the same pair may react faster in another way, and its molecules may never have been made. Each is taken as a monomer, though some, such as BH3 and many of Al's, dimerise. Formulas show which atoms are joined, and no multiple bonds.", "method": {"program": "PySCF 2.15.1, in Gaussian basis sets with density fitting. Elements beyond Kr have scalar-relativistic core potentials, and lighter ones no relativity.", "search": "The learned potential OrbMol-v2 searched each molecule's shapes, conformers and spins. It sought the path from random guesses with the bonds half made, and by drawing the free molecules together, and followed each saddle down on both sides. Isomers of one complex are taken to interconvert freely.", "structures": "The lowest few forms of each molecule and the lowest path's saddles were relaxed in ωB97X-D3(BJ), in def2-TZVP with def2-SVP on C and H. So were that path's intermediates, and the reactants' complex and the deepest one where the potential binds them by over 34 kJ/mol, in one whole spin. That functional also gave the harmonic vibrations (by finite differences), the dipoles, the Mayer bond orders and the Hirshfeld charges, whose free atoms are spherical, spin-restricted Hartree–Fock ones.", "energies": "Single points on those structures in def2-TZVPD, with no counterpoise correction. ωB97M-V is the main method, and each molecule has the spin that is lowest in it. Open shells are unrestricted, and so is a singlet saddle, pair's complex or molecule with a partly filled d shell, where ωB97X-D3(BJ) finds that lower. Those states were tested for stability only in that functional, from which the others start. The d⁰ molecules of Cr, Ru and Os were tested too, unless a doubt says otherwise, but are taken as open shells only where all four functionals prefer that by 8 kJ/mol or more, since exact exchange favours it. Other singlet molecules are restricted and untested. r²SCAN has no exact exchange, and usually puts barriers too low. Spin–orbit coupling is left out, but for the levels of free O, OH and halogen atoms, which are from separate first-order PBE0 runs in our DFT code.", "thermal_terms": "Ideal gases at 1 bar, of rigid rotors with unscaled harmonic vibrations, each in one conformer. The entropy of modes under about 100 cm⁻¹ is damped by Grimme's formula. All the methods share these terms.", "rates": "Transition-state theory from the free reactants over each saddle, with Eckart's tunnelling. That is in series with their meeting, as hard spheres 5 Å across, and with the products' parting, by detailed balance with such a meeting (or for a single product, with its falling apart at kT/h). They're forward rates, in the limit of high pressure, with any complex in a steady state. An error of 10 kJ/mol changes one eightfold at 300 °C. The shared entropies' error can be tenfold too, and isn't in the spread."}, "known_errors": ["Against measurements on small molecules, ωB97M-V missed three of our five marks. Its reaction enthalpies are off by 7 kJ/mol on average (8%) in 27 cases with no transition metal, which passed, and by 20 (24%) in 14 with one, which missed. Its 16 rates of abstraction are off threefold on average, which passed. Its 12 other rates are off twentyfold, and their changes between like cases by 106%, which missed. The worst are its only two of transition metals: Ti(NMe2)4 with NH3 is ten million times too slow, for no known reason, and Fe(CO)4 with H2, which changes spin, 20,000 times too fast. Its 20 activation energies are off by 7 kJ/mol (42%), which missed. In that order CCSD(T), which lacks that Ti case, is off by 6%, 16%, elevenfold, eightfold and 21%. Four more cases have no calculated rate. Nearly all the rates are of silanes and germanes, and none is of Mo, W, Ru, Rh or Ir, nor of an exchange between centres, a silylation, an addition to an oxo or a transfer of O.", "In 47 random cases with a rate, most of them small, a separate search from other random starts gave one over ten times higher in 1 (2%), by 300,000 times, and over ten times lower in 2.", "DFT refines only the potential's lowest saddle for a stage, unless that fails. "], "molecules": {"Ru(MeCp)2": {"spin": "singlet", "reacting_bonds": ["Ru–C 2.16 Å, order 0.49; summed over that group's 5 donor atoms, 2.42"], "charges_e": ["Ru +0.30"], "dipole_D": 0.61, "symmetry_number": 2}, "HI": {"spin": "singlet", "reacting_bonds": ["H–I 1.61 Å, order 0.99"], "dipole_D": 0.51, "symmetry_number": 1}, "Ru(MeCp)I": {"spin": "singlet", "reacting_bonds": ["Ru–I 2.55 Å, order 0.97"], "charges_e": ["Ru +0.27"], "dipole_D": 4.77, "symmetry_number": 1}, "MeCpH": {"spin": "singlet", "reacting_bonds": ["H–C 1.11 Å, order 0.92"], "dipole_D": 0.74, "symmetry_number": 1}}, "reaction_enthalpy_at_298_K_kJ_mol": {"ωB97M-V": 173.6, "PW6B95-D3(BJ)": 169.2, "PBE0-D3(BJ)": 166.1, "r²SCAN-D4": 162.5, "range": "11.1 kJ/mol, 7% of their mean size", "signs": "agree"}, "of_which_zero_point_kJ_mol": 8.1, "reaction_entropy_at_298_K_J_mol_K": 75.1, "ωB97M-V_reaction_free_energy_at_1_bar_kJ_mol": {"100 °C": 145.8, "200 °C": 139.0, "300 °C": 132.3, "400 °C": 125.9}, "paths": [{"whole_spin": "singlet", "tries": 208, "path": "The lowest found. A lower one may exist.", "stages": [{"saddle_between": "the reactants' complex and the products' complex, by descents on the potential, whose saddle is like this one", "imaginary_mode_cm-1": "304i", "enthalpy_over_the_free_reactants_at_298_K_kJ_mol": {"ωB97M-V": 107.8, "PW6B95-D3(BJ)": 98.1, "PBE0-D3(BJ)": 92.8, "r²SCAN-D4": 85.5, "range": "22.3 kJ/mol, 23% of their mean size", "signs": "agree"}, "of_which_zero_point_kJ_mol": 12.4, "entropy_at_298_K_J_mol_K": -140.9, "parting": ["Ru–C 2.19 Å, order 0.48; summed over that group's 5 donor atoms, 2.04", "H–I 2.56 Å, order 0.13"], "forming": ["Ru–I 3.68 Å, order 0.19", "H–C 1.13 Å, order 0.80"], "charge_on_the_first_reactants_atoms_e": 0.56, "structure_Å": "Ru 0.00 0.00 0.00; C -2.75 0.43 -1.70; H -2.69 -0.54 -2.20; H -3.38 0.33 -0.80; H -3.25 1.13 -2.39; C -1.39 0.95 -1.34; C -1.08 1.86 -0.29; H -1.77 2.27 0.45; C 0.33 2.14 -0.34; H 0.86 2.75 0.39; C 0.90 1.40 -1.40; H 1.95 1.40 -1.69; C -0.15 0.63 -2.01; H -0.05 -0.03 -2.87; C -2.08 -1.36 2.21; H -2.17 -2.20 2.92; H -3.00 -1.32 1.61; H -1.98 -0.43 2.79; C -0.88 -1.56 1.35; C -0.85 -2.03 0.03; H -1.72 -2.28 -0.57; C 0.52 -2.08 -0.43; H 0.85 -2.40 -1.42; C 1.35 -1.62 0.60; H 2.44 -1.56 0.56; C 0.54 -1.41 1.85; H 0.80 -2.02 2.73; I -0.11 1.91 3.14; H 0.66 -0.35 2.23"}], "lowest_complexes_found": [{"what": "the products' complex", "enthalpy_over_the_free_reactants_at_298_K_kJ_mol": {"ωB97M-V": 13.5, "PW6B95-D3(BJ)": 9.4, "PBE0-D3(BJ)": 0.1, "r²SCAN-D4": -2.2, "range": "15.7 kJ/mol, of values near zero", "signs": "differ"}, "entropy_at_298_K_J_mol_K": -143.9, "parting": ["Ru–C 2.12 Å, order 0.55; summed over that group's 5 donor atoms, 2.31", "H–I 2.69 Å, order 0.00"], "forming": ["Ru–I 2.70 Å, order 0.78", "H–C 1.09 Å, order 0.94"], "charge_on_the_first_reactants_atoms_e": 0.27}]}], "rates": {"°C": [100, 200, 300, 400], "log10_rate_constant_cm3_per_molecule_and_s": {"ωB97M-V": [-30.0, -25.7, -23.5, -22.0], "PW6B95-D3(BJ)": [-29.4, -24.8, -22.6, -21.2], "PBE0-D3(BJ)": [-28.9, -24.3, -22.2, -20.8], "r²SCAN-D4": [-28.4, -23.8, -21.5, -20.3], "range": [1.6, 1.9, 2.0, 1.7]}, "ωB97M-V_log10_chance_per_collision": [-20.4, -16.2, -14.0, -12.5], "ωB97M-V_limited_at_300_°C_by": "a saddle", "ωB97M-V_tunnelling_factor_at_the_highest_saddle": [1.0, 1.0, 1.0, 1.0]}, "run_times": ["search over shapes, conformers and spins, with the learned potential OrbMol-v2 (27 atoms): 186 s on 16 vCPUs (AMD EPYC).", "ωB97X-D3(BJ) relaxations and vibrations, and single points in four functionals, in PySCF, 2 runs (15 to 27 atoms): 4,946 to 5,240 s each on 8 vCPUs (Intel Xeon).", "search over shapes, conformers and spins, with the learned potential OrbMol-v2, 3 runs (2 to 15 atoms): 7 to 56 s each on 4 vCPUs (AMD EPYC, Intel Xeon).", "ωB97X-D3(BJ) relaxations and vibrations, and single points in four functionals, in PySCF, 2 runs (2 to 14 atoms): 11 to 354 s each on 4 vCPUs (AMD EPYC).", "search for a reaction's path, with the learned potential OrbMol-v2, 2 runs (29 atoms): 1,409 to 2,318 s each on 16 vCPUs (AMD EPYC, Intel Xeon).", "ωB97X-D3(BJ) saddle search and vibrations, and single points in four functionals, in PySCF (29 atoms): 3,437 s on 16 vCPUs (AMD EPYC).", "ωB97X-D3(BJ) relaxation of a complex, its vibrations, and single points in four functionals, in PySCF (29 atoms): 6,238 s on 16 vCPUs (Intel Xeon)."]}